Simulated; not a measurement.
{"series": "Core-level shifts of Sn in diamond", "what_changes": "its site, its partner and the charge", "about": "These values are gathered from the members' own records, and the series may have further members that aren't given here. A pair of members is compared in the methods that have both. The methods disagree on it if two put it in opposite orders, each by more than any stated margin, and it's otherwise too close to tell if one is within that margin. Signs are counted likewise. A percentage is null where the mean size is within the margin. Agreement between methods doesn't show that they're right.", "quantities": [{"quantity": "its Sn 3d shift, against the line of Sn_C(0) in the same crystal, in eV", "methods_and_checks": ["Each is a ΔSCF shift in VASP, with a whole core hole, on r²SCAN's structure in a cell of 216 sites, and is positive for a higher binding energy. A small v is a vacancy. This method missed its lab check: r²SCAN's shifts of hosts' atoms were a mean 56% off those measured for the same bonds at surfaces, at interfaces and in films, mostly too large at charged defects and too small at neutral ones, and its shifts of guests were 89% off. That of Si–H in silicon had the wrong sign, and no metal's line was checked. With one k-point, atoms that should be alike beside a deep defect in silicon can differ in their places and shifts, and the most shifted of them is the one given. This host has shown the same error."], "members": [{"member": "Al_C–Sn_C(+1)", "note": "The Sn has 6 C at 1.95 to 2.37 Å and 1 Al at 2.30 Å.", "r²SCAN": 1.1, "HSE06": 1.2, "PBEsol": 1.08}, {"member": "B_C–Sn_C(+1)", "note": "The Sn has 6 C at 1.90 to 2.48 Å and 1 B at 2.01 Å.", "r²SCAN": 1.82, "HSE06": 1.96, "PBEsol": 1.76}, {"member": "Be_C–Sn_C(0)", "note": "The Sn has 6 C at 1.96 to 2.30 Å and 1 Be at 2.06 Å.", "r²SCAN": 0.27, "HSE06": 0.34, "PBEsol": 0.25}, {"member": "Mg_C–Sn_C(-2)", "note": "The Sn has 6 C at 1.98 to 2.35 Å and 1 Mg at 2.29 Å. A list of an atom's neighbours stops at twelve or fourteen, and may skip mere contacts, so more atoms can lie within its range of lengths.", "r²SCAN": -2.26, "HSE06": -2.26, "PBEsol": -2.21}, {"member": "Mg_C–Sn_C(0)", "note": "The Sn has 6 C at 1.97 to 2.32 Å and 1 Mg at 2.26 Å. A list of an atom's neighbours stops at twelve or fourteen, and may skip mere contacts, so more atoms can lie within its range of lengths.", "r²SCAN": -0.15, "HSE06": -0.06, "PBEsol": -0.15}, {"member": "N_C–Sn_C(+1)", "note": "The Sn has 6 C at 1.87 to 2.57 Å and 1 N at 1.91 Å.", "r²SCAN": 1.59, "HSE06": 1.64, "PBEsol": 1.57}, {"member": "N_C–Sn_C(-1)", "note": "The Sn has 1 N at 1.84 Å and 8 C at 1.90 to 2.55 Å.", "r²SCAN": -1.11, "HSE06": -1.12, "PBEsol": -1.09}, {"member": "O_C–Sn_C(+2)", "note": "The Sn has 6 C at 1.87 to 2.57 Å and 1 O at 1.93 Å.", "r²SCAN": 2.76, "HSE06": 2.86, "PBEsol": 2.71}, {"member": "O_C–Sn_C(-2)", "note": "The Sn has 6 C at 2.01 to 2.15 Å and 1 O at 2.29 Å. The O has left its site for the middle of a C–C bond, and the other guest has moved towards the emptied site, so the pair's name fits poorly.", "r²SCAN": -2.85, "HSE06": -2.85, "PBEsol": -2.8}, {"member": "O_C–Sn_C(0)", "note": "The Sn has 1 O at 1.88 Å and 6 C at 1.90 to 2.49 Å.", "r²SCAN": 0.16, "HSE06": 0.2, "PBEsol": 0.14}, {"member": "Sn_C–C_i(-2)", "note": "The Sn has 8 C at 1.99 to 2.46 Å.", "r²SCAN": -3.0, "HSE06": -2.99, "PBEsol": -2.93}, {"member": "Sn_C–H_i(+1)", "note": "The Sn has 7 C at 1.88 to 2.57 Å.", "r²SCAN": 1.81, "HSE06": 1.87, "PBEsol": 1.76}, {"member": "Sn_C–v_C(-2)", "note": "The Sn has 14 C at 2.08 to 2.70 Å. A list of an atom's neighbours stops at twelve or fourteen, and may skip mere contacts, so more atoms can lie within its range of lengths.", "r²SCAN": -2.65, "HSE06": -2.64, "PBEsol": -2.61}], "agreement": {"margin": 0.1, "all methods": {"on_each_member's_sign": {"agree": 12, "disagree": 0, "too_close_to_tell": 1}, "on_each_pair's_order": {"agree": 77, "disagree": 0, "too_close_to_tell": 1}}, "HSE06 against r²SCAN": {"on_each_member's_sign": {"agree": 12, "disagree": 0, "too_close_to_tell": 1}, "on_each_pair's_order": {"agree": 77, "disagree": 0, "too_close_to_tell": 1}, "mean_difference": 0.0508, "mean_absolute_difference_as_percent_of_the_mean_size": 3.2, "mean_absolute_difference_in_changes_between_members_as_percent_of_their_mean_size": 2.4}, "PBEsol against r²SCAN": {"on_each_member's_sign": {"agree": 13, "disagree": 0}, "on_each_pair's_order": {"agree": 77, "disagree": 0, "too_close_to_tell": 1}, "mean_difference": -0.000769, "mean_absolute_difference_as_percent_of_the_mean_size": 2.2, "mean_absolute_difference_in_changes_between_members_as_percent_of_their_mean_size": 2.1}}}]}